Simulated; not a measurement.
{"formula": "Sr4Cu3Al", "space_group": "Pmm2", "property": "Bader charges", "method": {"name": "r²SCAN, with Bader's analysis of the density", "program": "our DFT code", "known_error": "In our tests on over 100 crystals, our DFT code's and VASP's mean charges of an element differed by 0.01 e in the median, and by about 0.3 e at most, in perchlorates, where our DFT code's match a calculation with all the electrons."}, "notes": ["Sites are numbered by element in the order of the structure's list, and are given only where an element's atoms differ by 0.05 e or more.", "A Bader charge is not an oxidation state: in a salt it's usually smaller, and in an alloy it also counts how the atoms share the space.", "Our own script averages the atoms' charges, and gives any maximum of the density on a bond between two like atoms of a non-metal or metalloid to those atoms.", "Electrons between the atoms, as in an electride, count as an atom's unless the density has a maximum there."], "values": {"mean_charges_e": {"Sr": 1.22, "Cu": -1.41, "Al": -0.65}, "charges_of_unlike_sites_e": {"Cu1": -1.2, "Cu2": -1.8, "Cu3": -1.22}, "mean_basin_volumes_Å3": {"Sr": 24.3, "Cu": 35.0, "Al": 35.0}}, "structure": {"cell": {"a": 4.451, "b": 4.643, "c": 11.466}, "sites": [["Sr", "1a", 0, 0, 0], ["Sr", "1b", 0, 0.5, 0.4952], ["Sr", "1c", 0.5, 0, 0.7046], ["Sr", "1d", 0.5, 0.5, 0.22], ["Cu", "1a", 0, 0, 0.3107], ["Cu", "1b", 0, 0.5, 0.8062], ["Cu", "1c", 0.5, 0, 0.4058], ["Al", "1d", 0.5, 0.5, 0.9048]], "relaxed_in": "r²SCAN", "starting_structure": "a guess, made by putting other elements into a known structure and scaling its cell"}, "ground_state": {"method": "r²SCAN", "program": "our DFT code", "energy_above_hull_meV_per_atom": 88, "magnetic_order": "none"}, "run_times": {"this_property": ["Our DFT code, r²SCAN single point with Bader charges (8 atoms, 384 k-points): 95 s on 4 vCPUs (AMD EPYC)."]}}